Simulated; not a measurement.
{"formula": "TaPdPt6", "space_group": "P4/mmm", "property": "plasma frequency and Fermi velocity", "method": {"name": "r²SCAN", "program": "The DFT code and BoltzTraP2 26.3.1", "known_error": "In our tests on 28 metals, its plasma frequencies missed the measured ones by 13% in the median and were mostly too high, most of all in the magnets Fe and FeSn, at 1.7 and 2.6 times the measured."}, "notes": ["BoltzTraP2 interpolated the bands from 420 irreducible k-points. The sums over the Fermi surface are at 300 K, without spin–orbit coupling. The plasma frequency is Drude's, unscreened. All electrons are taken to have one mean free path λ, which isn't calculated. Correlations that make electrons heavier are left out."], "values": {"plasma_frequency_eV": 4.96, "rms_fermi_velocity_1e5_m_per_s": 3.95, "resistivity_times_mean_free_path_1e-16_ohm_m2": 9.04, "lowest_plasma_frequency_eV": 4.81, "highest_plasma_frequency_eV": 5.03, "resistivity_times_mean_free_path_along_best_axis_1e-16_ohm_m2": 8.74, "resistivity_times_mean_free_path_along_worst_axis_1e-16_ohm_m2": 9.2}, "structure": {"cell": {"a": 5.598, "c": 3.923}, "sites": [["Ta", "1a", 0, 0, 0], ["Pd", "1c", 0.5, 0.5, 0], ["Pt", "2f", 0, 0.5, 0], ["Pt", "4k", 0.2453, 0.2453, 0.5]], "relaxed_in": "r²SCAN", "starting_structure": "a guess, made by putting other elements into another crystal's structure, and relaxing or resizing it with learned potentials"}, "ground_state": {"method": "r²SCAN", "program": "dft", "energy_above_hull_meV_per_atom": 0, "magnetic_order": "none"}, "notes_on_the_results": {"notes": ["The plasma frequency is 5.03 eV in the ab plane and 4.81 along c, with a root mean square of 4.96. On their own k-mesh, these sums have 0.93 states per eV and atom at the Fermi level.", "The resistivity times λ is 9.20 × 10⁻¹⁶ Ω m² in the ab plane and 8.74 along c, with a harmonic mean of 9.04."]}, "run_times": {"this_property": ["r²SCAN single point with band energies, 2 runs (8 atoms, 350 k-points): 16 s (bands at 70 k-points) and 26 s (bands at 168 k-points) on 4 vCPUs (AMD EPYC).", "r²SCAN single point with band energies, 3 runs (8 atoms, 350 k-points): from 9 s (bands at 420 k-points) to 15 s (bands at 320 k-points) on 16 vCPUs (AMD EPYC), summing to 38 s.", "BoltzTraP2, band interpolation and Boltzmann transport, 3 runs (8 atoms, 9 bands): from 6 s (420 irreducible k-points) to 8 s (168 irreducible k-points) on 4 vCPUs (AMD EPYC), summing to 21 s.", "Together these used 14 vCPU-minutes."]}}